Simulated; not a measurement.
{"series": "Thermal ALD on W(110) from W(CH3)6", "what_changes": "the co-reactant", "about": "These values are gathered from the members' own records, and the series may have further members that aren't given here. A pair of members is compared in the methods that have both. The methods disagree on it if two put it in opposite orders, each by more than any stated margin, and it's otherwise too close to tell if one is within that margin. Signs are counted likewise. A percentage is null where the mean size is within the margin. Agreement between methods doesn't show that they're right.", "quantities": [{"quantity": "the lowest temperature at which the film grows, limited or not, in K", "methods_and_checks": ["Our own mean-field simulations of thermal ALD on one face of the film, every 25 °C from 50 to 650 °C, with rate constants from plane-wave DFT: rev-vdW-DF2's structures and vibrations, and each functional's single points. Doses are 10 Pa of the precursor for 2 s and 100 Pa of each co-reactant for 10 s. optB88-vdW is close kin to rev-vdW-DF2, and RPBE has no dispersion, which can give a molecule a false barrier to landing. The model has only the film's own surface and buries free carbon only where a quantity says so, so it can miss the decomposition that ends a real window. It assumes that by-products never return, so that an uphill cycle can run, that a dose of Si or B limits itself, and that just one layer of a compound film can react in a cycle, and mixes freely. It also assumes that H and a co-reactant's own species don't crowd the precursor's, though in DFT's layers they do. Many windows rest on that, so a note gives rev-vdW-DF2's value with shared crowding where it differs. Each cycle has its own list of steps, whose choice can change a carbon-bearing precursor's growth hundreds of times, and decide whether there is any. A full layer can jam, since a step's products need their whole size in it, which can give a false lack of growth. Growth can be very sensitive to those sizes: making one residue 7% smaller cut one cycle's a hundredfold, and giving fragments that differ only in H their own sizes, in place of one, moved some onsets by over 200 K, in several functionals alike. Growth counts as the film's where it's near its composition, the precursor doesn't go on depositing with its residues, and no one foreign solid stays favoured, with over one atom a nm² of its foreign elements on the face, through all the doses (in unlimited growth, the precursor's) of the last cycle, or of most of the last ones where they swing. One usually is after some dose, so a real film may be impure. Growth doesn't count as self-limited where a longer dose of the precursor, or of a co-reactant with Al or Zn, was found to raise the deposit steeply, to several layers. All four functionals put every checked deposition from a halide, a carbonyl or RuO4 too far uphill, by about half of its enthalpy's mean size, so a lack of growth, or etching, may be false even where they agree. This model missed our pass mark against published processes (70% of each outcome right, and temperatures within 50 K, better than guessing their median and 75% in order). So did an earlier version, whose cases guided its changes. It ran at its own doses, on flat faces, and is fitted to no case, but wasn't built blind to any. Growth counted, self-limited or not, at any temperature that the paper tried, unless one foreign solid stayed favoured. The figures are rev-vdW-DF2's. Its new cases are too few for a pass. Of 6 processes that grew the metal, it grew it in 3, but all of those are just old cases with one more dose. In 6 that grew an oxide or a nitride, it grew no metal, but nothing else either. For 7 precursors, its temperatures of decomposition were a mean 219 K from the published ones (42% of the absolute temperature; +162 K with its sign), or 120 K (23%; +40 K) if their carbon can become graphite, against 85 K for guessing their median. Many of the published ones are only upper bounds, and one is disputed. On the old cases, which are no test of the changes, it grew the metal in 19 of the 24 that did (RPBE in 4, and rev-vdW-DF2 in 2 if every adsorbate crowds every other), and wrongly in 3 of the 11 that didn't. It was off by 78 K (16%; +58 K) in 18 lowest reported temperatures of growth, against 47 K for guessing, and by 267 K (50%; +255 K) in 8 of decomposition, or 126 K (24%; +37 K) with graphite, against 86 K. Temperatures outside 50 to 650 °C count as those ends, and without graphite 9 of the 15 precursors didn't decompose below 650 °C. Most of the processes that grew the metal burn the ligands of Ru, Rh or Ir, and none confirms the model's growth from a chloride, or of a silicide or an aluminide. The model also missed our pass mark on published processes for Co, Cu, Ni, Pt, W and four nitrides, with no silicide or aluminide among them. They were listed beforehand, but the model was then changed after runs on closely related cycles, and a few weren't calculated. In rev-vdW-DF2 it grew the metal in 13 of 15 that did (7 if every adsorbate crowds every other, and 4 in RPBE), though two of those were only a Cu precursor's own decomposition. The count stayed at 13 until more of nitrogen's steps were added, which made it 14, but that came after these results had been seen, so the gain is no test. It grew the metal in just 2 of 12 more that had been set aside as poorer tests. It grew a conducting nitride in 2 of 10 that did, and only from 450 °C. Of 28 that gave an oxide, another nitride or nothing, it wrongly grew the conductor in 11 (4 with that crowding), and nothing in 14. With O₂ or O₃ as the only co-reactant, all 12 processes of Co, Cu, Ni and W really gave oxides, but it gave the metal in 7. It was off by a mean 122 K (23% of the absolute temperature; +89 K with its sign) in 11 lowest reported temperatures of growth, most of all on the nitrides, against 79 K for guessing their median. In 11 temperatures of decomposition, many only bounds and none on Cu or Ni, it was off by 264 K (51%; +264 K), or 135 K (26%; +84 K) with graphite, against 66 K. Those figures count as 650 °C the 2 that didn't grow below that, and the 7 that didn't decompose (1 with graphite)."], "members": [{"member": "(CH3)2NNH2", "note": "None up to 923 K in rev-vdW-DF2, r²SCAN+rVV10, optB88-vdW and RPBE. The precursor's carbon has no sink in the model's main runs, so any that stays shuts the face, and limits the growth by assumption. A lack of deposition by the precursor alone, or a window's upper end, is therefore no sign that it's stable. In the other limit, if its carbon can also become graphite with no barrier, which may be too easy, the precursor alone first goes on depositing at 100 °C in rev-vdW-DF2. Only bare C atoms and chains become graphite, so any other fragments can jam the face, and delay that by over 100 K."}, {"member": "(CH3)3CNH2", "note": "None up to 923 K in rev-vdW-DF2, r²SCAN+rVV10, optB88-vdW and RPBE. The precursor's carbon has no sink in the model's main runs, so any that stays shuts the face, and limits the growth by assumption. A lack of deposition by the precursor alone, or a window's upper end, is therefore no sign that it's stable. In the other limit, if its carbon can also become graphite with no barrier, which may be too easy, the precursor alone first goes on depositing at 100 °C in rev-vdW-DF2. Only bare C atoms and chains become graphite, so any other fragments can jam the face, and delay that by over 100 K."}, {"member": "CH3CH(CH3)OH", "note": "None up to 923 K in rev-vdW-DF2, r²SCAN+rVV10, optB88-vdW and RPBE. The precursor's carbon has no sink in the model's main runs, so any that stays shuts the face, and limits the growth by assumption. A lack of deposition by the precursor alone, or a window's upper end, is therefore no sign that it's stable. In the other limit, if its carbon can also become graphite with no barrier, which may be too easy, the precursor alone first goes on depositing at 100 °C in rev-vdW-DF2. Only bare C atoms and chains become graphite, so any other fragments can jam the face, and delay that by over 100 K."}, {"member": "CH3CH2I and then H2", "note": "None up to 923 K in rev-vdW-DF2, r²SCAN+rVV10, optB88-vdW and RPBE. The precursor's carbon has no sink in the model's main runs, so any that stays shuts the face, and limits the growth by assumption. A lack of deposition by the precursor alone, or a window's upper end, is therefore no sign that it's stable. In the other limit, if its carbon can also become graphite with no barrier, which may be too easy, the precursor alone first goes on depositing at 100 °C in rev-vdW-DF2. Only bare C atoms and chains become graphite, so any other fragments can jam the face, and delay that by over 100 K."}, {"member": "CH3CH2OH", "note": "None up to 923 K in rev-vdW-DF2, r²SCAN+rVV10, optB88-vdW and RPBE. The precursor's carbon has no sink in the model's main runs, so any that stays shuts the face, and limits the growth by assumption. A lack of deposition by the precursor alone, or a window's upper end, is therefore no sign that it's stable. In the other limit, if its carbon can also become graphite with no barrier, which may be too easy, the precursor alone first goes on depositing at 100 °C in rev-vdW-DF2. Only bare C atoms and chains become graphite, so any other fragments can jam the face, and delay that by over 100 K."}, {"member": "CH3OH", "note": "None up to 923 K in rev-vdW-DF2, r²SCAN+rVV10, optB88-vdW and RPBE. The precursor's carbon has no sink in the model's main runs, so any that stays shuts the face, and limits the growth by assumption. A lack of deposition by the precursor alone, or a window's upper end, is therefore no sign that it's stable. In the other limit, if its carbon can also become graphite with no barrier, which may be too easy, the precursor alone first goes on depositing at 100 °C in rev-vdW-DF2. Only bare C atoms and chains become graphite, so any other fragments can jam the face, and delay that by over 100 K."}, {"member": "H2", "note": "None up to 923 K in rev-vdW-DF2, r²SCAN+rVV10, optB88-vdW and RPBE. The precursor's carbon has no sink in the model's main runs, so any that stays shuts the face, and limits the growth by assumption. A lack of deposition by the precursor alone, or a window's upper end, is therefore no sign that it's stable. In the other limit, if its carbon can also become graphite with no barrier, which may be too easy, the precursor alone first goes on depositing at 100 °C in rev-vdW-DF2. Only bare C atoms and chains become graphite, so any other fragments can jam the face, and delay that by over 100 K."}, {"member": "H2O", "note": "None up to 923 K in RPBE. With shared crowding, none. The cycles already deposit from 648 K in rev-vdW-DF2 (solid WC), 723 K in r²SCAN+rVV10 (solid WC) and 648 K in optB88-vdW (solid WC), and only the favouring of that solid keeps this from counting. How much of it would form wasn't calculated. The precursor's carbon has no sink in the model's main runs, so any that stays shuts the face, and limits the growth by assumption. A lack of deposition by the precursor alone, or a window's upper end, is therefore no sign that it's stable. In the other limit, if its carbon can also become graphite with no barrier, which may be too easy, the precursor alone first goes on depositing at 100 °C in rev-vdW-DF2. Only bare C atoms and chains become graphite, so any other fragments can jam the face, and delay that by over 100 K. Near or below the simulated amounts of O*, DFT's layers rebuild the face or react, so their saturation is unsure, and a real face may go on reacting.", "rev-vdW-DF2": 723.0, "r²SCAN+rVV10": 773.0, "optB88-vdW": 698.0}, {"member": "H2O2", "note": "None up to 923 K in RPBE. With shared crowding, none. The cycles already deposit from 348 K in rev-vdW-DF2 (solid W17O47), 323 K in r²SCAN+rVV10 (solid W17O47) and 323 K in optB88-vdW (solid W17O47), and only the favouring of that solid keeps this from counting. How much of it would form wasn't calculated. At 300 °C rev-vdW-DF2 favours solid C after W(CH3)6, by 0.58 eV an atom; and W17O47 after H2O2, by 1.56 eV an atom. The model keeps such atoms on top, for another dose to remove, so a real film may be less pure, or that solid. The precursor's carbon has no sink in the model's main runs, so any that stays shuts the face, and limits the growth by assumption. A lack of deposition by the precursor alone, or a window's upper end, is therefore no sign that it's stable. In the other limit, if its carbon can also become graphite with no barrier, which may be too easy, the precursor alone first goes on depositing at 100 °C in rev-vdW-DF2. Only bare C atoms and chains become graphite, so any other fragments can jam the face, and delay that by over 100 K. At 50 °C in rev-vdW-DF2, where no growth is given, W starts to deposit within 200 more cycles, though perhaps not as the pure film. A functional was run so long at one temperature at most, so growth may start late at others too. Near or below the simulated amounts of O*, DFT's layers rebuild the face or react, so their saturation is unsure, and a real face may go on reacting.", "rev-vdW-DF2": 473.0, "r²SCAN+rVV10": 548.0, "optB88-vdW": 548.0}, {"member": "HCHO", "note": "None up to 923 K in rev-vdW-DF2, r²SCAN+rVV10, optB88-vdW and RPBE. In r²SCAN+rVV10 it may lie at a temperature above 673 K whose equations couldn't be integrated. The cycles already deposit from 748 K in rev-vdW-DF2 (solid WC), 823 K in r²SCAN+rVV10 (solid WC) and 723 K in optB88-vdW (solid WC), and only the favouring of that solid keeps this from counting. How much of it would form wasn't calculated. The precursor's carbon has no sink in the model's main runs, so any that stays shuts the face, and limits the growth by assumption. A lack of deposition by the precursor alone, or a window's upper end, is therefore no sign that it's stable. In the other limit, if its carbon can also become graphite with no barrier, which may be too easy, the precursor alone first goes on depositing at 100 °C in rev-vdW-DF2. Only bare C atoms and chains become graphite, so any other fragments can jam the face, and delay that by over 100 K. In rev-vdW-DF2, r²SCAN+rVV10 and optB88-vdW the equations couldn't be integrated at some temperatures up to 400 °C, which count as giving no growth. Near or below the simulated amounts of O*, DFT's layers rebuild the face or react, so their saturation is unsure, and a real face may go on reacting."}, {"member": "HCOOH", "note": "None up to 923 K in RPBE. With shared crowding, none. At 575 °C rev-vdW-DF2 favours solid WC after W(CH3)6, by 0.39 eV an atom; and W17O47 after HCOOH, by 0.76 eV an atom. The model keeps such atoms on top, for another dose to remove, so a real film may be less pure, or that solid. The precursor's carbon has no sink in the model's main runs, so any that stays shuts the face, and limits the growth by assumption. A lack of deposition by the precursor alone, or a window's upper end, is therefore no sign that it's stable. In the other limit, if its carbon can also become graphite with no barrier, which may be too easy, the precursor alone first goes on depositing at 100 °C in rev-vdW-DF2. Only bare C atoms and chains become graphite, so any other fragments can jam the face, and delay that by over 100 K. Near or below the simulated amounts of O*, DFT's layers rebuild the face or react, so their saturation is unsure, and a real face may go on reacting.", "rev-vdW-DF2": 848.0, "r²SCAN+rVV10": 873.0, "optB88-vdW": 848.0}, {"member": "HI and then H2", "note": "None up to 923 K in rev-vdW-DF2, r²SCAN+rVV10, optB88-vdW and RPBE. The precursor's carbon has no sink in the model's main runs, so any that stays shuts the face, and limits the growth by assumption. A lack of deposition by the precursor alone, or a window's upper end, is therefore no sign that it's stable. In the other limit, if its carbon can also become graphite with no barrier, which may be too easy, the precursor alone first goes on depositing at 100 °C in rev-vdW-DF2. Only bare C atoms and chains become graphite, so any other fragments can jam the face, and delay that by over 100 K."}, {"member": "N2H4", "note": "None up to 923 K in rev-vdW-DF2, r²SCAN+rVV10, optB88-vdW and RPBE. With shared crowding, 873 K. The cycles already deposit from 823 K in rev-vdW-DF2 (solid WC), 923 K in r²SCAN+rVV10 (solid WC) and 798 K in optB88-vdW (solid WC), and only the favouring of that solid keeps this from counting. How much of it would form wasn't calculated. The precursor's carbon has no sink in the model's main runs, so any that stays shuts the face, and limits the growth by assumption. A lack of deposition by the precursor alone, or a window's upper end, is therefore no sign that it's stable. In the other limit, if its carbon can also become graphite with no barrier, which may be too easy, the precursor alone first goes on depositing at 100 °C in rev-vdW-DF2. Only bare C atoms and chains become graphite, so any other fragments can jam the face, and delay that by over 100 K. Near or below the simulated amounts of NH* and N*, DFT's layers rebuild the face or react, so their saturation is unsure, and a real face may go on reacting."}, {"member": "N2O", "note": "None up to 923 K in RPBE. With shared crowding, none. The cycles already deposit from 373 K in rev-vdW-DF2 (solid W17O47), 323 K in r²SCAN+rVV10 (solid W17O47) and 323 K in optB88-vdW (solid W17O47), and only the favouring of that solid keeps this from counting. How much of it would form wasn't calculated. At 300 °C rev-vdW-DF2 favours solid C after W(CH3)6, by 0.58 eV an atom; and W17O47 after N2O, by 1.74 eV an atom. The model keeps such atoms on top, for another dose to remove, so a real film may be less pure, or that solid. The precursor's carbon has no sink in the model's main runs, so any that stays shuts the face, and limits the growth by assumption. A lack of deposition by the precursor alone, or a window's upper end, is therefore no sign that it's stable. In the other limit, if its carbon can also become graphite with no barrier, which may be too easy, the precursor alone first goes on depositing at 100 °C in rev-vdW-DF2. Only bare C atoms and chains become graphite, so any other fragments can jam the face, and delay that by over 100 K. At 75 °C in rev-vdW-DF2; 100 to 125 °C in r²SCAN+rVV10 the cycles don't settle, but swing, and their mean is given. Such swings need the model's uniform layer, and may not be real. Near or below the simulated amounts of O*, DFT's layers rebuild the face or react, so their saturation is unsure, and a real face may go on reacting.", "rev-vdW-DF2": 473.0, "r²SCAN+rVV10": 548.0, "optB88-vdW": 548.0}, {"member": "NH3", "note": "None up to 923 K in rev-vdW-DF2, r²SCAN+rVV10, optB88-vdW and RPBE. The precursor's carbon has no sink in the model's main runs, so any that stays shuts the face, and limits the growth by assumption. A lack of deposition by the precursor alone, or a window's upper end, is therefore no sign that it's stable. In the other limit, if its carbon can also become graphite with no barrier, which may be too easy, the precursor alone first goes on depositing at 100 °C in rev-vdW-DF2. Only bare C atoms and chains become graphite, so any other fragments can jam the face, and delay that by over 100 K. Near or below the simulated amounts of NH* and N*, DFT's layers rebuild the face or react, so their saturation is unsure, and a real face may go on reacting."}, {"member": "NH3 and then H2", "note": "None up to 923 K in rev-vdW-DF2, r²SCAN+rVV10, optB88-vdW and RPBE. The precursor's carbon has no sink in the model's main runs, so any that stays shuts the face, and limits the growth by assumption. A lack of deposition by the precursor alone, or a window's upper end, is therefore no sign that it's stable. In the other limit, if its carbon can also become graphite with no barrier, which may be too easy, the precursor alone first goes on depositing at 100 °C in rev-vdW-DF2. Only bare C atoms and chains become graphite, so any other fragments can jam the face, and delay that by over 100 K. Near or below the simulated amounts of NH* and N*, DFT's layers rebuild the face or react, so their saturation is unsure, and a real face may go on reacting."}, {"member": "O2", "note": "None up to 923 K in RPBE. With shared crowding, none. The cycles already deposit from 373 K in rev-vdW-DF2 (solid W17O47), 323 K in r²SCAN+rVV10 (solid W17O47) and 323 K in optB88-vdW (solid W17O47), and only the favouring of that solid keeps this from counting. How much of it would form wasn't calculated. At 300 °C rev-vdW-DF2 favours solid C after W(CH3)6, by 0.58 eV an atom; and W17O47 after O2, by 1.75 eV an atom. The model keeps such atoms on top, for another dose to remove, so a real film may be less pure, or that solid. With O2 or O3 alone, all 12 checked published processes of Co, Cu, Ni and W gave oxides, which can't grow in these cycles, so the growth of metallic W is probably false. The precursor's carbon has no sink in the model's main runs, so any that stays shuts the face, and limits the growth by assumption. A lack of deposition by the precursor alone, or a window's upper end, is therefore no sign that it's stable. In the other limit, if its carbon can also become graphite with no barrier, which may be too easy, the precursor alone first goes on depositing at 100 °C in rev-vdW-DF2. Only bare C atoms and chains become graphite, so any other fragments can jam the face, and delay that by over 100 K. At 75 °C in rev-vdW-DF2; 100 to 125 °C in r²SCAN+rVV10 the cycles don't settle, but swing, and their mean is given. Such swings need the model's uniform layer, and may not be real. Near or below the simulated amounts of O*, DFT's layers rebuild the face or react, so their saturation is unsure, and a real face may go on reacting.", "rev-vdW-DF2": 473.0, "r²SCAN+rVV10": 548.0, "optB88-vdW": 548.0}, {"member": "O2 and then CH3OH", "note": "None up to 923 K in RPBE. With shared crowding, none. The cycles already deposit from 323 K in r²SCAN+rVV10 (solid W17O47) and 323 K in optB88-vdW (solid W17O47), and only the favouring of that solid keeps this from counting. How much of it would form wasn't calculated. At 150 °C rev-vdW-DF2 favours solid C after W(CH3)6, by 0.59 eV an atom; and W17O47 after O2, by 1.88 eV an atom; and WC after CH3OH, by 0.29 eV an atom. The model keeps such atoms on top, for another dose to remove, so a real film may be less pure, or that solid. The precursor's carbon has no sink in the model's main runs, so any that stays shuts the face, and limits the growth by assumption. A lack of deposition by the precursor alone, or a window's upper end, is therefore no sign that it's stable. In the other limit, if its carbon can also become graphite with no barrier, which may be too easy, the precursor alone first goes on depositing at 100 °C in rev-vdW-DF2. Only bare C atoms and chains become graphite, so any other fragments can jam the face, and delay that by over 100 K. Near or below the simulated amounts of O*, DFT's layers rebuild the face or react, so their saturation is unsure, and a real face may go on reacting.", "rev-vdW-DF2": 373.0, "r²SCAN+rVV10": 448.0, "optB88-vdW": 723.0}, {"member": "O2 and then H2", "note": "None up to 923 K in RPBE. With shared crowding, none. The cycles already deposit from 373 K in rev-vdW-DF2 (solid W17O47), 323 K in r²SCAN+rVV10 (solid W17O47) and 323 K in optB88-vdW (solid W17O47), and only the favouring of that solid keeps this from counting. How much of it would form wasn't calculated. At 300 °C rev-vdW-DF2 favours solid C after W(CH3)6, by 0.58 eV an atom; and W17O47 after O2, by 1.75 eV an atom; and W17O47 after H2, by 0.67 eV an atom. The model keeps such atoms on top, for another dose to remove, so a real film may be less pure, or that solid. The precursor's carbon has no sink in the model's main runs, so any that stays shuts the face, and limits the growth by assumption. A lack of deposition by the precursor alone, or a window's upper end, is therefore no sign that it's stable. In the other limit, if its carbon can also become graphite with no barrier, which may be too easy, the precursor alone first goes on depositing at 100 °C in rev-vdW-DF2. Only bare C atoms and chains become graphite, so any other fragments can jam the face, and delay that by over 100 K. At 125 °C in r²SCAN+rVV10 the cycles don't settle, but swing, and their mean is given. Such swings need the model's uniform layer, and may not be real. Near or below the simulated amounts of O*, DFT's layers rebuild the face or react, so their saturation is unsure, and a real face may go on reacting.", "rev-vdW-DF2": 448.0, "r²SCAN+rVV10": 548.0, "optB88-vdW": 548.0}, {"member": "O2 and then NH3", "note": "None up to 923 K in RPBE. With shared crowding, none. The cycles already deposit from 373 K in rev-vdW-DF2 (solid W17O47), 323 K in r²SCAN+rVV10 (solid W17O47) and 323 K in optB88-vdW (solid W17O47), and only the favouring of that solid keeps this from counting. How much of it would form wasn't calculated. At 300 °C rev-vdW-DF2 favours solid C after W(CH3)6, by 0.58 eV an atom; and W17O47 after O2, by 1.75 eV an atom; and W17O47 after NH3, by 1.47 eV an atom. The model keeps such atoms on top, for another dose to remove, so a real film may be less pure, or that solid. The precursor's carbon has no sink in the model's main runs, so any that stays shuts the face, and limits the growth by assumption. A lack of deposition by the precursor alone, or a window's upper end, is therefore no sign that it's stable. In the other limit, if its carbon can also become graphite with no barrier, which may be too easy, the precursor alone first goes on depositing at 100 °C in rev-vdW-DF2. Only bare C atoms and chains become graphite, so any other fragments can jam the face, and delay that by over 100 K. At 75 °C in rev-vdW-DF2; 100 °C in r²SCAN+rVV10 the cycles don't settle, but swing, and their mean is given. Such swings need the model's uniform layer, and may not be real. Near or below the simulated amounts of O*, DFT's layers rebuild the face or react, so their saturation is unsure, and a real face may go on reacting.", "rev-vdW-DF2": 473.0, "r²SCAN+rVV10": 548.0, "optB88-vdW": 548.0}, {"member": "O3", "note": "None up to 923 K in RPBE. With shared crowding, none. The cycles already deposit from 373 K in rev-vdW-DF2 (solid W17O47), 323 K in r²SCAN+rVV10 (solid W17O47) and 323 K in optB88-vdW (solid W17O47), and only the favouring of that solid keeps this from counting. How much of it would form wasn't calculated. At 300 °C rev-vdW-DF2 favours solid C after W(CH3)6, by 0.58 eV an atom; and W17O47 after O3, by 1.88 eV an atom. The model keeps such atoms on top, for another dose to remove, so a real film may be less pure, or that solid. With O2 or O3 alone, all 12 checked published processes of Co, Cu, Ni and W gave oxides, which can't grow in these cycles, so the growth of metallic W is probably false. The precursor's carbon has no sink in the model's main runs, so any that stays shuts the face, and limits the growth by assumption. A lack of deposition by the precursor alone, or a window's upper end, is therefore no sign that it's stable. In the other limit, if its carbon can also become graphite with no barrier, which may be too easy, the precursor alone first goes on depositing at 100 °C in rev-vdW-DF2. Only bare C atoms and chains become graphite, so any other fragments can jam the face, and delay that by over 100 K. At 125 °C in r²SCAN+rVV10 the cycles don't settle, but swing, and their mean is given. Such swings need the model's uniform layer, and may not be real. Near or below the simulated amounts of O*, DFT's layers rebuild the face or react, so their saturation is unsure, and a real face may go on reacting.", "rev-vdW-DF2": 473.0, "r²SCAN+rVV10": 548.0, "optB88-vdW": 548.0}, {"member": "O3 and then H2", "note": "None up to 923 K in RPBE. With shared crowding, none. The cycles already deposit from 373 K in rev-vdW-DF2 (solid W17O47), 323 K in r²SCAN+rVV10 (solid W17O47) and 323 K in optB88-vdW (solid W17O47), and only the favouring of that solid keeps this from counting. How much of it would form wasn't calculated. At 300 °C rev-vdW-DF2 favours solid C after W(CH3)6, by 0.58 eV an atom; and W17O47 after O3, by 1.88 eV an atom; and W17O47 after H2, by 0.67 eV an atom. The model keeps such atoms on top, for another dose to remove, so a real film may be less pure, or that solid. The precursor's carbon has no sink in the model's main runs, so any that stays shuts the face, and limits the growth by assumption. A lack of deposition by the precursor alone, or a window's upper end, is therefore no sign that it's stable. In the other limit, if its carbon can also become graphite with no barrier, which may be too easy, the precursor alone first goes on depositing at 100 °C in rev-vdW-DF2. Only bare C atoms and chains become graphite, so any other fragments can jam the face, and delay that by over 100 K. At 75 °C in rev-vdW-DF2; 125 °C in r²SCAN+rVV10 the cycles don't settle, but swing, and their mean is given. Such swings need the model's uniform layer, and may not be real. Near or below the simulated amounts of O*, DFT's layers rebuild the face or react, so their saturation is unsure, and a real face may go on reacting.", "rev-vdW-DF2": 448.0, "r²SCAN+rVV10": 548.0, "optB88-vdW": 548.0}, {"member": "chd", "note": "None up to 923 K in rev-vdW-DF2, r²SCAN+rVV10, optB88-vdW and RPBE. The precursor's carbon has no sink in the model's main runs, so any that stays shuts the face, and limits the growth by assumption. A lack of deposition by the precursor alone, or a window's upper end, is therefore no sign that it's stable. In the other limit, if its carbon can also become graphite with no barrier, which may be too easy, the precursor alone first goes on depositing at 100 °C in rev-vdW-DF2. Only bare C atoms and chains become graphite, so any other fragments can jam the face, and delay that by over 100 K."}], "agreement": {"margin": 25.0, "all methods": {"on_each_member's_sign": {"agree": 10, "disagree": 0}, "on_each_pair's_order": {"agree": 16, "disagree": 7, "too_close_to_tell": 22}}, "r²SCAN+rVV10 against rev-vdW-DF2": {"on_each_member's_sign": {"agree": 10, "disagree": 0}, "on_each_pair's_order": {"agree": 24, "disagree": 0, "too_close_to_tell": 21}, "mean_difference": 72.5, "mean_absolute_difference_as_percent_of_the_mean_size": 13.9, "mean_absolute_difference_in_changes_between_members_as_percent_of_their_mean_size": 16.2}, "optB88-vdW against rev-vdW-DF2": {"on_each_member's_sign": {"agree": 10, "disagree": 0}, "on_each_pair's_order": {"agree": 16, "disagree": 7, "too_close_to_tell": 22}, "mean_difference": 90.0, "mean_absolute_difference_as_percent_of_the_mean_size": 18.3, "mean_absolute_difference_in_changes_between_members_as_percent_of_their_mean_size": 66.4}}}, {"quantity": "the width of the film's window of self-limited growth up to 400 °C, in K (25 for each temperature in it)", "methods_and_checks": ["Our own mean-field simulations of thermal ALD on one face of the film, every 25 °C from 50 to 650 °C, with rate constants from plane-wave DFT: rev-vdW-DF2's structures and vibrations, and each functional's single points. Doses are 10 Pa of the precursor for 2 s and 100 Pa of each co-reactant for 10 s. optB88-vdW is close kin to rev-vdW-DF2, and RPBE has no dispersion, which can give a molecule a false barrier to landing. The model has only the film's own surface and buries free carbon only where a quantity says so, so it can miss the decomposition that ends a real window. It assumes that by-products never return, so that an uphill cycle can run, that a dose of Si or B limits itself, and that just one layer of a compound film can react in a cycle, and mixes freely. It also assumes that H and a co-reactant's own species don't crowd the precursor's, though in DFT's layers they do. Many windows rest on that, so a note gives rev-vdW-DF2's value with shared crowding where it differs. Each cycle has its own list of steps, whose choice can change a carbon-bearing precursor's growth hundreds of times, and decide whether there is any. A full layer can jam, since a step's products need their whole size in it, which can give a false lack of growth. Growth can be very sensitive to those sizes: making one residue 7% smaller cut one cycle's a hundredfold, and giving fragments that differ only in H their own sizes, in place of one, moved some onsets by over 200 K, in several functionals alike. Growth counts as the film's where it's near its composition, the precursor doesn't go on depositing with its residues, and no one foreign solid stays favoured, with over one atom a nm² of its foreign elements on the face, through all the doses (in unlimited growth, the precursor's) of the last cycle, or of most of the last ones where they swing. One usually is after some dose, so a real film may be impure. Growth doesn't count as self-limited where a longer dose of the precursor, or of a co-reactant with Al or Zn, was found to raise the deposit steeply, to several layers. All four functionals put every checked deposition from a halide, a carbonyl or RuO4 too far uphill, by about half of its enthalpy's mean size, so a lack of growth, or etching, may be false even where they agree. This model missed our pass mark against published processes (70% of each outcome right, and temperatures within 50 K, better than guessing their median and 75% in order). So did an earlier version, whose cases guided its changes. It ran at its own doses, on flat faces, and is fitted to no case, but wasn't built blind to any. Growth counted, self-limited or not, at any temperature that the paper tried, unless one foreign solid stayed favoured. The figures are rev-vdW-DF2's. Its new cases are too few for a pass. Of 6 processes that grew the metal, it grew it in 3, but all of those are just old cases with one more dose. In 6 that grew an oxide or a nitride, it grew no metal, but nothing else either. For 7 precursors, its temperatures of decomposition were a mean 219 K from the published ones (42% of the absolute temperature; +162 K with its sign), or 120 K (23%; +40 K) if their carbon can become graphite, against 85 K for guessing their median. Many of the published ones are only upper bounds, and one is disputed. On the old cases, which are no test of the changes, it grew the metal in 19 of the 24 that did (RPBE in 4, and rev-vdW-DF2 in 2 if every adsorbate crowds every other), and wrongly in 3 of the 11 that didn't. It was off by 78 K (16%; +58 K) in 18 lowest reported temperatures of growth, against 47 K for guessing, and by 267 K (50%; +255 K) in 8 of decomposition, or 126 K (24%; +37 K) with graphite, against 86 K. Temperatures outside 50 to 650 °C count as those ends, and without graphite 9 of the 15 precursors didn't decompose below 650 °C. Most of the processes that grew the metal burn the ligands of Ru, Rh or Ir, and none confirms the model's growth from a chloride, or of a silicide or an aluminide. The model also missed our pass mark on published processes for Co, Cu, Ni, Pt, W and four nitrides, with no silicide or aluminide among them. They were listed beforehand, but the model was then changed after runs on closely related cycles, and a few weren't calculated. In rev-vdW-DF2 it grew the metal in 13 of 15 that did (7 if every adsorbate crowds every other, and 4 in RPBE), though two of those were only a Cu precursor's own decomposition. The count stayed at 13 until more of nitrogen's steps were added, which made it 14, but that came after these results had been seen, so the gain is no test. It grew the metal in just 2 of 12 more that had been set aside as poorer tests. It grew a conducting nitride in 2 of 10 that did, and only from 450 °C. Of 28 that gave an oxide, another nitride or nothing, it wrongly grew the conductor in 11 (4 with that crowding), and nothing in 14. With O₂ or O₃ as the only co-reactant, all 12 processes of Co, Cu, Ni and W really gave oxides, but it gave the metal in 7. It was off by a mean 122 K (23% of the absolute temperature; +89 K with its sign) in 11 lowest reported temperatures of growth, most of all on the nitrides, against 79 K for guessing their median. In 11 temperatures of decomposition, many only bounds and none on Cu or Ni, it was off by 264 K (51%; +264 K), or 135 K (26%; +84 K) with graphite, against 66 K. Those figures count as 650 °C the 2 that didn't grow below that, and the 7 that didn't decompose (1 with graphite)."], "members": [{"member": "(CH3)2NNH2", "note": "The precursor's carbon has no sink in the model's main runs, so any that stays shuts the face, and limits the growth by assumption. A lack of deposition by the precursor alone, or a window's upper end, is therefore no sign that it's stable. In the other limit, if its carbon can also become graphite with no barrier, which may be too easy, the precursor alone first goes on depositing at 100 °C in rev-vdW-DF2. Only bare C atoms and chains become graphite, so any other fragments can jam the face, and delay that by over 100 K.", "rev-vdW-DF2": 0.0, "r²SCAN+rVV10": 0.0, "optB88-vdW": 0.0, "RPBE": 0.0}, {"member": "(CH3)3CNH2", "note": "The precursor's carbon has no sink in the model's main runs, so any that stays shuts the face, and limits the growth by assumption. A lack of deposition by the precursor alone, or a window's upper end, is therefore no sign that it's stable. In the other limit, if its carbon can also become graphite with no barrier, which may be too easy, the precursor alone first goes on depositing at 100 °C in rev-vdW-DF2. Only bare C atoms and chains become graphite, so any other fragments can jam the face, and delay that by over 100 K.", "rev-vdW-DF2": 0.0, "r²SCAN+rVV10": 0.0, "optB88-vdW": 0.0, "RPBE": 0.0}, {"member": "CH3CH(CH3)OH", "note": "The precursor's carbon has no sink in the model's main runs, so any that stays shuts the face, and limits the growth by assumption. A lack of deposition by the precursor alone, or a window's upper end, is therefore no sign that it's stable. In the other limit, if its carbon can also become graphite with no barrier, which may be too easy, the precursor alone first goes on depositing at 100 °C in rev-vdW-DF2. Only bare C atoms and chains become graphite, so any other fragments can jam the face, and delay that by over 100 K.", "rev-vdW-DF2": 0.0, "r²SCAN+rVV10": 0.0, "optB88-vdW": 0.0, "RPBE": 0.0}, {"member": "CH3CH2I and then H2", "note": "The precursor's carbon has no sink in the model's main runs, so any that stays shuts the face, and limits the growth by assumption. A lack of deposition by the precursor alone, or a window's upper end, is therefore no sign that it's stable. In the other limit, if its carbon can also become graphite with no barrier, which may be too easy, the precursor alone first goes on depositing at 100 °C in rev-vdW-DF2. Only bare C atoms and chains become graphite, so any other fragments can jam the face, and delay that by over 100 K.", "rev-vdW-DF2": 0.0, "r²SCAN+rVV10": 0.0, "optB88-vdW": 0.0, "RPBE": 0.0}, {"member": "CH3CH2OH", "note": "The precursor's carbon has no sink in the model's main runs, so any that stays shuts the face, and limits the growth by assumption. A lack of deposition by the precursor alone, or a window's upper end, is therefore no sign that it's stable. In the other limit, if its carbon can also become graphite with no barrier, which may be too easy, the precursor alone first goes on depositing at 100 °C in rev-vdW-DF2. Only bare C atoms and chains become graphite, so any other fragments can jam the face, and delay that by over 100 K.", "rev-vdW-DF2": 0.0, "r²SCAN+rVV10": 0.0, "optB88-vdW": 0.0, "RPBE": 0.0}, {"member": "CH3OH", "note": "The precursor's carbon has no sink in the model's main runs, so any that stays shuts the face, and limits the growth by assumption. A lack of deposition by the precursor alone, or a window's upper end, is therefore no sign that it's stable. In the other limit, if its carbon can also become graphite with no barrier, which may be too easy, the precursor alone first goes on depositing at 100 °C in rev-vdW-DF2. Only bare C atoms and chains become graphite, so any other fragments can jam the face, and delay that by over 100 K.", "rev-vdW-DF2": 0.0, "r²SCAN+rVV10": 0.0, "optB88-vdW": 0.0, "RPBE": 0.0}, {"member": "H2", "note": "The precursor's carbon has no sink in the model's main runs, so any that stays shuts the face, and limits the growth by assumption. A lack of deposition by the precursor alone, or a window's upper end, is therefore no sign that it's stable. In the other limit, if its carbon can also become graphite with no barrier, which may be too easy, the precursor alone first goes on depositing at 100 °C in rev-vdW-DF2. Only bare C atoms and chains become graphite, so any other fragments can jam the face, and delay that by over 100 K.", "rev-vdW-DF2": 0.0, "r²SCAN+rVV10": 0.0, "optB88-vdW": 0.0, "RPBE": 0.0}, {"member": "H2O", "note": "The precursor's carbon has no sink in the model's main runs, so any that stays shuts the face, and limits the growth by assumption. A lack of deposition by the precursor alone, or a window's upper end, is therefore no sign that it's stable. In the other limit, if its carbon can also become graphite with no barrier, which may be too easy, the precursor alone first goes on depositing at 100 °C in rev-vdW-DF2. Only bare C atoms and chains become graphite, so any other fragments can jam the face, and delay that by over 100 K. Near or below the simulated amounts of O*, DFT's layers rebuild the face or react, so their saturation is unsure, and a real face may go on reacting.", "rev-vdW-DF2": 0.0, "r²SCAN+rVV10": 0.0, "optB88-vdW": 0.0, "RPBE": 0.0}, {"member": "H2O2", "note": "With shared crowding, 0 K. The precursor's own deposition leaves 0 K of rev-vdW-DF2's window if its carbon can also become graphite with no barrier. At 300 °C rev-vdW-DF2 favours solid C after W(CH3)6, by 0.58 eV an atom; and W17O47 after H2O2, by 1.56 eV an atom. The model keeps such atoms on top, for another dose to remove, so a real film may be less pure, or that solid. The precursor's carbon has no sink in the model's main runs, so any that stays shuts the face, and limits the growth by assumption. A lack of deposition by the precursor alone, or a window's upper end, is therefore no sign that it's stable. In the other limit, if its carbon can also become graphite with no barrier, which may be too easy, the precursor alone first goes on depositing at 100 °C in rev-vdW-DF2. Only bare C atoms and chains become graphite, so any other fragments can jam the face, and delay that by over 100 K. At 50 °C in rev-vdW-DF2, where no growth is given, W starts to deposit within 200 more cycles, though perhaps not as the pure film. A functional was run so long at one temperature at most, so growth may start late at others too. Near or below the simulated amounts of O*, DFT's layers rebuild the face or react, so their saturation is unsure, and a real face may go on reacting.", "rev-vdW-DF2": 225.0, "r²SCAN+rVV10": 150.0, "optB88-vdW": 150.0, "RPBE": 0.0}, {"member": "HCHO", "note": "The precursor's carbon has no sink in the model's main runs, so any that stays shuts the face, and limits the growth by assumption. A lack of deposition by the precursor alone, or a window's upper end, is therefore no sign that it's stable. In the other limit, if its carbon can also become graphite with no barrier, which may be too easy, the precursor alone first goes on depositing at 100 °C in rev-vdW-DF2. Only bare C atoms and chains become graphite, so any other fragments can jam the face, and delay that by over 100 K. In rev-vdW-DF2, r²SCAN+rVV10 and optB88-vdW the equations couldn't be integrated at some temperatures up to 400 °C, which count as giving no growth. Near or below the simulated amounts of O*, DFT's layers rebuild the face or react, so their saturation is unsure, and a real face may go on reacting.", "rev-vdW-DF2": 0.0, "r²SCAN+rVV10": 0.0, "optB88-vdW": 0.0, "RPBE": 0.0}, {"member": "HCOOH", "note": "The precursor's carbon has no sink in the model's main runs, so any that stays shuts the face, and limits the growth by assumption. A lack of deposition by the precursor alone, or a window's upper end, is therefore no sign that it's stable. In the other limit, if its carbon can also become graphite with no barrier, which may be too easy, the precursor alone first goes on depositing at 100 °C in rev-vdW-DF2. Only bare C atoms and chains become graphite, so any other fragments can jam the face, and delay that by over 100 K. Near or below the simulated amounts of O*, DFT's layers rebuild the face or react, so their saturation is unsure, and a real face may go on reacting.", "rev-vdW-DF2": 0.0, "r²SCAN+rVV10": 0.0, "optB88-vdW": 0.0, "RPBE": 0.0}, {"member": "HI and then H2", "note": "The precursor's carbon has no sink in the model's main runs, so any that stays shuts the face, and limits the growth by assumption. A lack of deposition by the precursor alone, or a window's upper end, is therefore no sign that it's stable. In the other limit, if its carbon can also become graphite with no barrier, which may be too easy, the precursor alone first goes on depositing at 100 °C in rev-vdW-DF2. Only bare C atoms and chains become graphite, so any other fragments can jam the face, and delay that by over 100 K.", "rev-vdW-DF2": 0.0, "r²SCAN+rVV10": 0.0, "optB88-vdW": 0.0, "RPBE": 0.0}, {"member": "N2H4", "note": "The precursor's carbon has no sink in the model's main runs, so any that stays shuts the face, and limits the growth by assumption. A lack of deposition by the precursor alone, or a window's upper end, is therefore no sign that it's stable. In the other limit, if its carbon can also become graphite with no barrier, which may be too easy, the precursor alone first goes on depositing at 100 °C in rev-vdW-DF2. Only bare C atoms and chains become graphite, so any other fragments can jam the face, and delay that by over 100 K. Near or below the simulated amounts of NH* and N*, DFT's layers rebuild the face or react, so their saturation is unsure, and a real face may go on reacting.", "rev-vdW-DF2": 0.0, "r²SCAN+rVV10": 0.0, "optB88-vdW": 0.0, "RPBE": 0.0}, {"member": "N2O", "note": "With shared crowding, 0 K. The precursor's own deposition leaves 0 K of rev-vdW-DF2's window if its carbon can also become graphite with no barrier. At 300 °C rev-vdW-DF2 favours solid C after W(CH3)6, by 0.58 eV an atom; and W17O47 after N2O, by 1.74 eV an atom. The model keeps such atoms on top, for another dose to remove, so a real film may be less pure, or that solid. The precursor's carbon has no sink in the model's main runs, so any that stays shuts the face, and limits the growth by assumption. A lack of deposition by the precursor alone, or a window's upper end, is therefore no sign that it's stable. In the other limit, if its carbon can also become graphite with no barrier, which may be too easy, the precursor alone first goes on depositing at 100 °C in rev-vdW-DF2. Only bare C atoms and chains become graphite, so any other fragments can jam the face, and delay that by over 100 K. At 75 °C in rev-vdW-DF2; 100 to 125 °C in r²SCAN+rVV10 the cycles don't settle, but swing, and their mean is given. Such swings need the model's uniform layer, and may not be real. Near or below the simulated amounts of O*, DFT's layers rebuild the face or react, so their saturation is unsure, and a real face may go on reacting.", "rev-vdW-DF2": 225.0, "r²SCAN+rVV10": 150.0, "optB88-vdW": 150.0, "RPBE": 0.0}, {"member": "NH3", "note": "The precursor's carbon has no sink in the model's main runs, so any that stays shuts the face, and limits the growth by assumption. A lack of deposition by the precursor alone, or a window's upper end, is therefore no sign that it's stable. In the other limit, if its carbon can also become graphite with no barrier, which may be too easy, the precursor alone first goes on depositing at 100 °C in rev-vdW-DF2. Only bare C atoms and chains become graphite, so any other fragments can jam the face, and delay that by over 100 K. Near or below the simulated amounts of NH* and N*, DFT's layers rebuild the face or react, so their saturation is unsure, and a real face may go on reacting.", "rev-vdW-DF2": 0.0, "r²SCAN+rVV10": 0.0, "optB88-vdW": 0.0, "RPBE": 0.0}, {"member": "NH3 and then H2", "note": "The precursor's carbon has no sink in the model's main runs, so any that stays shuts the face, and limits the growth by assumption. A lack of deposition by the precursor alone, or a window's upper end, is therefore no sign that it's stable. In the other limit, if its carbon can also become graphite with no barrier, which may be too easy, the precursor alone first goes on depositing at 100 °C in rev-vdW-DF2. Only bare C atoms and chains become graphite, so any other fragments can jam the face, and delay that by over 100 K. Near or below the simulated amounts of NH* and N*, DFT's layers rebuild the face or react, so their saturation is unsure, and a real face may go on reacting.", "rev-vdW-DF2": 0.0, "r²SCAN+rVV10": 0.0, "optB88-vdW": 0.0, "RPBE": 0.0}, {"member": "O2", "note": "With shared crowding, 0 K. The precursor's own deposition leaves 0 K of rev-vdW-DF2's window if its carbon can also become graphite with no barrier. At 300 °C rev-vdW-DF2 favours solid C after W(CH3)6, by 0.58 eV an atom; and W17O47 after O2, by 1.75 eV an atom. The model keeps such atoms on top, for another dose to remove, so a real film may be less pure, or that solid. With O2 or O3 alone, all 12 checked published processes of Co, Cu, Ni and W gave oxides, which can't grow in these cycles, so the growth of metallic W is probably false. The precursor's carbon has no sink in the model's main runs, so any that stays shuts the face, and limits the growth by assumption. A lack of deposition by the precursor alone, or a window's upper end, is therefore no sign that it's stable. In the other limit, if its carbon can also become graphite with no barrier, which may be too easy, the precursor alone first goes on depositing at 100 °C in rev-vdW-DF2. Only bare C atoms and chains become graphite, so any other fragments can jam the face, and delay that by over 100 K. At 75 °C in rev-vdW-DF2; 100 to 125 °C in r²SCAN+rVV10 the cycles don't settle, but swing, and their mean is given. Such swings need the model's uniform layer, and may not be real. Near or below the simulated amounts of O*, DFT's layers rebuild the face or react, so their saturation is unsure, and a real face may go on reacting.", "rev-vdW-DF2": 225.0, "r²SCAN+rVV10": 150.0, "optB88-vdW": 150.0, "RPBE": 0.0}, {"member": "O2 and then CH3OH", "note": "With shared crowding, 0 K. The precursor's own deposition leaves 0 K of rev-vdW-DF2's window if its carbon can also become graphite with no barrier. At 150 °C rev-vdW-DF2 favours solid C after W(CH3)6, by 0.59 eV an atom; and W17O47 after O2, by 1.88 eV an atom; and WC after CH3OH, by 0.29 eV an atom. The model keeps such atoms on top, for another dose to remove, so a real film may be less pure, or that solid. The precursor's carbon has no sink in the model's main runs, so any that stays shuts the face, and limits the growth by assumption. A lack of deposition by the precursor alone, or a window's upper end, is therefore no sign that it's stable. In the other limit, if its carbon can also become graphite with no barrier, which may be too easy, the precursor alone first goes on depositing at 100 °C in rev-vdW-DF2. Only bare C atoms and chains become graphite, so any other fragments can jam the face, and delay that by over 100 K. Near or below the simulated amounts of O*, DFT's layers rebuild the face or react, so their saturation is unsure, and a real face may go on reacting.", "rev-vdW-DF2": 125.0, "r²SCAN+rVV10": 100.0, "optB88-vdW": 0.0, "RPBE": 0.0}, {"member": "O2 and then H2", "note": "With shared crowding, 0 K. The precursor's own deposition leaves 0 K of rev-vdW-DF2's window if its carbon can also become graphite with no barrier. At 300 °C rev-vdW-DF2 favours solid C after W(CH3)6, by 0.58 eV an atom; and W17O47 after O2, by 1.75 eV an atom; and W17O47 after H2, by 0.67 eV an atom. The model keeps such atoms on top, for another dose to remove, so a real film may be less pure, or that solid. The precursor's carbon has no sink in the model's main runs, so any that stays shuts the face, and limits the growth by assumption. A lack of deposition by the precursor alone, or a window's upper end, is therefore no sign that it's stable. In the other limit, if its carbon can also become graphite with no barrier, which may be too easy, the precursor alone first goes on depositing at 100 °C in rev-vdW-DF2. Only bare C atoms and chains become graphite, so any other fragments can jam the face, and delay that by over 100 K. At 125 °C in r²SCAN+rVV10 the cycles don't settle, but swing, and their mean is given. Such swings need the model's uniform layer, and may not be real. Near or below the simulated amounts of O*, DFT's layers rebuild the face or react, so their saturation is unsure, and a real face may go on reacting.", "rev-vdW-DF2": 250.0, "r²SCAN+rVV10": 100.0, "optB88-vdW": 150.0, "RPBE": 0.0}, {"member": "O2 and then NH3", "note": "With shared crowding, 0 K. The precursor's own deposition leaves 0 K of rev-vdW-DF2's window if its carbon can also become graphite with no barrier. At 300 °C rev-vdW-DF2 favours solid C after W(CH3)6, by 0.58 eV an atom; and W17O47 after O2, by 1.75 eV an atom; and W17O47 after NH3, by 1.47 eV an atom. The model keeps such atoms on top, for another dose to remove, so a real film may be less pure, or that solid. The precursor's carbon has no sink in the model's main runs, so any that stays shuts the face, and limits the growth by assumption. A lack of deposition by the precursor alone, or a window's upper end, is therefore no sign that it's stable. In the other limit, if its carbon can also become graphite with no barrier, which may be too easy, the precursor alone first goes on depositing at 100 °C in rev-vdW-DF2. Only bare C atoms and chains become graphite, so any other fragments can jam the face, and delay that by over 100 K. At 75 °C in rev-vdW-DF2; 100 °C in r²SCAN+rVV10 the cycles don't settle, but swing, and their mean is given. Such swings need the model's uniform layer, and may not be real. Near or below the simulated amounts of O*, DFT's layers rebuild the face or react, so their saturation is unsure, and a real face may go on reacting.", "rev-vdW-DF2": 225.0, "r²SCAN+rVV10": 150.0, "optB88-vdW": 150.0, "RPBE": 0.0}, {"member": "O3", "note": "With shared crowding, 0 K. The precursor's own deposition leaves 0 K of rev-vdW-DF2's window if its carbon can also become graphite with no barrier. At 300 °C rev-vdW-DF2 favours solid C after W(CH3)6, by 0.58 eV an atom; and W17O47 after O3, by 1.88 eV an atom. The model keeps such atoms on top, for another dose to remove, so a real film may be less pure, or that solid. With O2 or O3 alone, all 12 checked published processes of Co, Cu, Ni and W gave oxides, which can't grow in these cycles, so the growth of metallic W is probably false. The precursor's carbon has no sink in the model's main runs, so any that stays shuts the face, and limits the growth by assumption. A lack of deposition by the precursor alone, or a window's upper end, is therefore no sign that it's stable. In the other limit, if its carbon can also become graphite with no barrier, which may be too easy, the precursor alone first goes on depositing at 100 °C in rev-vdW-DF2. Only bare C atoms and chains become graphite, so any other fragments can jam the face, and delay that by over 100 K. At 125 °C in r²SCAN+rVV10 the cycles don't settle, but swing, and their mean is given. Such swings need the model's uniform layer, and may not be real. Near or below the simulated amounts of O*, DFT's layers rebuild the face or react, so their saturation is unsure, and a real face may go on reacting.", "rev-vdW-DF2": 225.0, "r²SCAN+rVV10": 150.0, "optB88-vdW": 150.0, "RPBE": 0.0}, {"member": "O3 and then H2", "note": "With shared crowding, 0 K. The precursor's own deposition leaves 0 K of rev-vdW-DF2's window if its carbon can also become graphite with no barrier. At 300 °C rev-vdW-DF2 favours solid C after W(CH3)6, by 0.58 eV an atom; and W17O47 after O3, by 1.88 eV an atom; and W17O47 after H2, by 0.67 eV an atom. The model keeps such atoms on top, for another dose to remove, so a real film may be less pure, or that solid. The precursor's carbon has no sink in the model's main runs, so any that stays shuts the face, and limits the growth by assumption. A lack of deposition by the precursor alone, or a window's upper end, is therefore no sign that it's stable. In the other limit, if its carbon can also become graphite with no barrier, which may be too easy, the precursor alone first goes on depositing at 100 °C in rev-vdW-DF2. Only bare C atoms and chains become graphite, so any other fragments can jam the face, and delay that by over 100 K. At 75 °C in rev-vdW-DF2; 125 °C in r²SCAN+rVV10 the cycles don't settle, but swing, and their mean is given. Such swings need the model's uniform layer, and may not be real. Near or below the simulated amounts of O*, DFT's layers rebuild the face or react, so their saturation is unsure, and a real face may go on reacting.", "rev-vdW-DF2": 250.0, "r²SCAN+rVV10": 100.0, "optB88-vdW": 150.0, "RPBE": 0.0}, {"member": "chd", "note": "The precursor's carbon has no sink in the model's main runs, so any that stays shuts the face, and limits the growth by assumption. A lack of deposition by the precursor alone, or a window's upper end, is therefore no sign that it's stable. In the other limit, if its carbon can also become graphite with no barrier, which may be too easy, the precursor alone first goes on depositing at 100 °C in rev-vdW-DF2. Only bare C atoms and chains become graphite, so any other fragments can jam the face, and delay that by over 100 K.", "rev-vdW-DF2": 0.0, "r²SCAN+rVV10": 0.0, "optB88-vdW": 0.0, "RPBE": 0.0}], "agreement": {"margin": 25.0, "all methods but RPBE": {"on_each_member's_sign": {"agree": 7, "disagree": 0, "too_close_to_tell": 16}, "on_each_pair's_order": {"agree": 110, "disagree": 0, "too_close_to_tell": 143}}, "all methods": {"on_each_member's_sign": {"agree": 0, "disagree": 0, "too_close_to_tell": 23}, "on_each_pair's_order": {"agree": 0, "disagree": 0, "too_close_to_tell": 253}}, "r²SCAN+rVV10 against rev-vdW-DF2": {"on_each_member's_sign": {"agree": 8, "disagree": 0, "too_close_to_tell": 15}, "on_each_pair's_order": {"agree": 125, "disagree": 0, "too_close_to_tell": 128}, "mean_difference": -30.4, "mean_absolute_difference_as_percent_of_the_mean_size": 40.0, "mean_absolute_difference_in_changes_between_members_as_percent_of_their_mean_size": 43.1}, "optB88-vdW against rev-vdW-DF2": {"on_each_member's_sign": {"agree": 7, "disagree": 0, "too_close_to_tell": 16}, "on_each_pair's_order": {"agree": 112, "disagree": 0, "too_close_to_tell": 141}, "mean_difference": -30.4, "mean_absolute_difference_as_percent_of_the_mean_size": 40.0, "mean_absolute_difference_in_changes_between_members_as_percent_of_their_mean_size": 40.6}, "RPBE against rev-vdW-DF2": {"on_each_member's_sign": {"agree": 0, "disagree": 0, "too_close_to_tell": 23}, "on_each_pair's_order": {"agree": 0, "disagree": 0, "too_close_to_tell": 253}, "mean_difference": -76.1, "mean_absolute_difference_as_percent_of_the_mean_size": 100.0, "mean_absolute_difference_in_changes_between_members_as_percent_of_their_mean_size": 100.0}}}]}